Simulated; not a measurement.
{"material": "Fddd TiGe₂(111) on Pna2₁ ZnCl₂(100)", "family": "metals on semiconductors and insulators", "design": {"substrate": "ZnCl2", "film": "TiGe2", "fit": 1}, "method": "One abrupt interface between two stoichiometric slabs in vacuum, at 0 K, with the film strained to the substrate. Indices are on the axes of each space group's standard setting. Each crystal was relaxed beforehand in r²SCAN+rVV10 in VASP. The learned potential PET-MAD ranked its faces and endings, and with D3 chose the arrangement, and but for magnetic metals and some other magnets set the film's thinning and inner displacements and each slab's far face, which DFT holds as they are. r²SCAN+rVV10 in our DFT code (PAW, 480 eV, dipole correction) relaxed up to 6 Å on each side of the interface, and the same atoms of each slab alone, for up to three pairs of endings. The values are those of the pair with the highest work of separation less the cost of its two cuts, which is the potential's less what the bare slabs gain in DFT. Band edges are those of the unstrained bulk crystals in HSE06, plus any spin–orbit shift from r²SCAN in VASP, lined up by the atoms' potentials in each slab's middle, and followed to the interface along any field there.", "check_against_measurements": {"summary": "The barriers were compared with published measurements on 249 pairs, whatever face was measured and with a pair's two barriers related by its measured gap, and were 0.45 eV off for electrons and 0.53 for holes (root mean square), with the largest misses on wide gaps. Their differences between two substrates under one metal beat predicting none, though for electrons only narrowly without the gaps of over 5 eV, but those between two metals on one substrate didn't: they were 0.44 eV off against 0.38, though 70% of those measured at 0.2 eV or more had the right sign. The works were compared with those of 62 pairs, mostly from liquid drops on ceramics or glass and then raised by 28% (the median by which the solid metals' calculated surface energies exceed their liquids' measured surface tensions), and were 0.76 J/m² too high on average, most of all on nitrides, SiC and diamond, and their differences were worse than predicting none (1.04 against 0.54 J/m²). The dipole is unchecked. Where two metals' barriers were calculated to differ by 0.65 eV or more, the measured difference was typically a third of that, so a ranking of metals is the calculation's, and may not hold in real contacts. The 25 electron barriers that were calculated at 0.6 eV or less, with 1.5 eV or more for holes, were 0.5 eV too low on average. About a fifth of the library was added after this comparison: most of its magnets, ordered alloys and semimetals, every crystal of over 24 atoms, and those with Pr, Nd or a noble gas. Eleven electron barriers with those metals, seven of them Cr's, were then 0.77 eV off, or 0.43 without Cr on BN, which was 2.2 eV too low. Three more were stopped unfinished.", "properties": {"electron barrier": {"bar": "missed, with an error in a change of substrate of 0.63 eV, against a bar of 0.40 and 1.31 for predicting no change", "least_change_taken_as_resolved": "0.65 eV"}, "hole barrier": {"bar": "missed, with an error in a change of substrate of 0.80 eV, against a bar of 0.40 and 1.71 for predicting no change", "least_change_taken_as_resolved": "0.8 eV"}}, "failed": {"a barrier's change between two metals on one substrate": "an error of 0.44 eV, against a bar of 0.40 and 0.38 for predicting no change", "work of separation": "an error in a change of 1.04 J/m², against a bar of 0.45 and 0.54 for predicting no change"}}, "known_limit": "Against measurements of liquid metals on crystals with a gap, this method's works of separation did worse than predicting no change. They are those of ideal, clean faces, and can be many times the measured ones, above all on diamond, SiC and nitrides.", "warnings": ["Nothing tests how far the two crystals would react in time, or whether this interface could be grown. Other faces, endings or oxygen contents can give very different values."], "substrate": {"formula": "ZnCl2", "space_group": "Pna2_1", "lattice_lengths_A": [6.367, 7.531, 6.056], "face": "(100)", "cells_in_the_ending": 1, "outer_planes_before_relaxing": "ZnCl₂, ZnCl₂ at 1.0 Å", "on_the_relaxed_bare_face": "each element's outermost atom lies at a depth of 0.0 Å for Cl and 0.7 Å for Zn", "hse06_gap_eV": 5.57, "r2scan_rvv10_gap_without_spin_orbit_coupling_eV": 4.61, "spin_orbit_coupling_included": true, "bare_ionisation_energy_eV": 8.95, "bare_electron_affinity_eV": 3.38}, "film": {"formula": "TiGe2", "space_group": "Fddd", "lattice_lengths_A": [5.016, 8.589, 8.74], "face": "(111)", "cells_in_the_ending": 1, "outer_planes_before_relaxing": "Ge, Ge at 1.0 Å, Ti at 1.3 Å, Ti at 2.3 Å", "on_the_relaxed_bare_face": "each element's outermost atom lies at a depth of 0.0 Å for Ge and 1.2 Å for Ti", "note": "The lattice lengths are the unstrained crystal's, and the bare levels the strained film's.", "bare_work_function_eV": 4.43}, "fit": "2 cells of TiGe₂(111) on 1 of ZnCl₂(100), with [01-1] along [001], in 45.6 Å² and 72 atoms; the film is strained by −1.0% and −5.0% in the plane and +2.2% along its normal", "values": {"electron_barrier_eV": 2.41, "hole_barrier_eV": 3.16, "work_of_separation_J_per_m2": 0.5, "shortest_distance_across_A": 2.47, "interface_dipole_eV": -1.36}, "standard_errors": {}, "definitions": {"electron_barrier_eV": "The substrate's conduction edge less the Fermi level.", "hole_barrier_eV": "The Fermi level less the substrate's valence edge.", "work_of_separation_J_per_m2": "The energy to part the interface into two relaxed slabs, with the film still strained.", "shortest_distance_across_A": "The shortest distance between an atom of the substrate and one of the film.", "interface_dipole_eV": "How far joining raises the film's levels against the substrate's, from where a common vacuum level puts them."}, "search": ["the learned potential PET-MAD, with D3's dispersion, relaxed 32 placings, and has a work of separation of 0.55 J/m² for this one", "ZnCl₂ ends, before relaxing and in one cell of its face, in ZnCl₂, ZnCl₂ at 1.0 Å", "TiGe₂ ends, before relaxing and in one cell of its face, in Ge, Ge at 1.0 Å, Ti at 1.3 Å, Ti at 2.3 Å"], "other_endings": [], "bonding": "shortest distance across 2.47 Å (Ge–Zn, the film's atom first); contacts within 1.17 times their covalent radii and 0.7 Å of both atoms' shortest: Ge–Zn 2.2 per nm² at 2.47 Å, Ge–Cl 2.2 per nm² at 2.49 Å", "structure": {"cell_A": [[6.056, 0.0, 0.0], [0.0, 7.531, 0.0], [0.0, 0.0, 44.8]], "symbols": "Zn Cl Cl Cl Cl Zn Zn Cl Cl Cl Cl Zn Zn Cl Cl Cl Cl Zn Zn Cl Cl Cl Cl Zn Zn Cl Cl Cl Cl Zn Zn Cl Cl Cl Cl Zn Ge Ge Ti Ti Ge Ge Ge Ge Ti Ti Ge Ge Ge Ge Ti Ti Ge Ge Ge Ge Ti Ti Ge Ge Ge Ge Ti Ti Ge Ge Ge Ge Ti Ti Ge Ge", "substrate_atoms": 36, "positions_from_the_learned_potential_A": [[2.85, 4.45, 7.78], [0.75, 0.56, 7.05], [0.76, 4.42, 7.08], [3.82, 2.49, 7.86], [3.81, 6.37, 8.25], [0.1, 2.36, 7.99], [3.05, 6.63, 10.39], [0.7, 2.78, 10.2], [0.78, 6.56, 10.47], [3.82, 0.98, 11.35], [3.77, 4.71, 11.39], [0.06, 0.98, 11.4], [3.02, 4.7, 13.53], [0.75, 0.96, 13.56], [0.74, 4.72, 13.61], [3.77, 2.81, 14.53], [3.78, 6.57, 14.58], [6.04, 2.83, 14.61], [3.02, 6.59, 16.71], [0.75, 2.81, 16.74], [0.74, 6.58, 16.79], [3.77, 0.95, 17.72], [3.78, 4.73, 17.76], [6.04, 0.94, 17.79], [3.03, 4.71, 19.89], [0.74, 0.94, 19.94], [0.75, 4.73, 20.01], [3.78, 2.84, 20.93], [3.75, 6.58, 20.98], [6.05, 2.82, 20.98], [3.06, 6.52, 23.12], [0.77, 2.77, 23.12], [0.79, 6.51, 23.4], [3.79, 0.95, 24.05], [3.88, 4.69, 24.16], [0.02, 0.96, 24.26], [4.23, 0.2, 37.75], [0.66, 0.01, 37.11], [5.62, 2.29, 36.61], [2.49, 1.5, 35.78], [4.57, 0.06, 35.26], [4.45, 3.02, 34.44], [0.51, 1.58, 34.04], [3.45, 0.77, 33.04], [5.52, 6.84, 32.71], [5.47, 2.22, 31.77], [1.45, 0.75, 31.41], [4.43, 7.46, 30.44], [3.54, 2.27, 30.02], [0.36, 1.48, 29.14], [5.47, 3.82, 28.62], [5.37, 6.74, 27.88], [4.35, 1.51, 27.36], [0.83, 1.31, 26.61], [1.2, 3.97, 37.75], [3.68, 3.78, 37.11], [2.6, 6.05, 36.61], [5.52, 5.27, 35.78], [1.54, 3.82, 35.26], [1.42, 6.78, 34.44], [3.54, 5.35, 34.04], [0.42, 4.53, 33.04], [2.49, 3.08, 32.71], [2.44, 5.98, 31.76], [4.48, 4.51, 31.42], [1.39, 3.69, 30.42], [0.5, 6.03, 30.02], [3.37, 5.25, 29.22], [2.46, 0.04, 28.66], [2.38, 3.01, 27.88], [1.3, 5.3, 27.31], [3.74, 5.1, 26.64]], "relaxed_positions_A": [[2.85, 4.45, 7.78], [0.75, 0.56, 7.05], [0.76, 4.42, 7.08], [3.82, 2.49, 7.86], [3.81, 6.37, 8.25], [0.1, 2.36, 7.99], [3.05, 6.63, 10.39], [0.7, 2.78, 10.2], [0.78, 6.56, 10.47], [3.82, 0.98, 11.35], [3.77, 4.71, 11.39], [0.06, 0.98, 11.4], [3.02, 4.7, 13.53], [0.75, 0.96, 13.56], [0.74, 4.72, 13.61], [3.77, 2.81, 14.53], [3.78, 6.57, 14.58], [6.04, 2.83, 14.61], [3.02, 6.59, 16.71], [0.75, 2.81, 16.74], [0.74, 6.58, 16.79], [3.77, 0.95, 17.72], [3.78, 4.73, 17.76], [6.04, 0.94, 17.79], [3.02, 4.69, 19.9], [0.75, 0.94, 19.93], [0.75, 4.7, 19.98], [3.78, 2.81, 20.92], [3.78, 6.55, 20.96], [6.06, 2.81, 20.98], [3.1, 6.49, 23.12], [0.81, 2.76, 23.1], [0.82, 6.5, 23.31], [3.85, 0.89, 24.05], [3.87, 4.64, 24.16], [0.11, 0.91, 24.26], [4.24, 0.2, 37.76], [0.67, 0.02, 37.12], [5.63, 2.29, 36.62], [2.5, 1.51, 35.79], [4.58, 0.06, 35.27], [4.46, 3.02, 34.45], [0.52, 1.59, 34.05], [3.46, 0.77, 33.05], [5.53, 6.85, 32.72], [5.44, 2.23, 31.81], [1.45, 0.78, 31.41], [4.42, 7.5, 30.44], [3.5, 2.27, 30.03], [0.34, 1.51, 29.14], [5.48, 3.82, 28.62], [5.36, 6.78, 27.86], [4.34, 1.57, 27.38], [0.8, 1.37, 26.59], [1.21, 3.97, 37.76], [3.69, 3.78, 37.12], [2.61, 6.05, 36.62], [5.53, 5.27, 35.79], [1.55, 3.83, 35.27], [1.43, 6.78, 34.45], [3.55, 5.35, 34.05], [0.43, 4.54, 33.05], [2.5, 3.08, 32.72], [2.42, 5.99, 31.76], [4.47, 4.53, 31.41], [1.37, 3.73, 30.44], [0.49, 6.05, 30.01], [3.36, 5.27, 29.19], [2.44, 0.06, 28.68], [2.34, 3.03, 27.88], [1.3, 5.35, 27.28], [3.73, 5.17, 26.59]], "largest_force_eV_per_A": 0.018}, "run_times": ["structure search with the learned potential PET-MAD and D3 (72 atoms): 131 s on 16 vCPUs (AMD EPYC).", "r²SCAN+rVV10 potentials and edges of a bulk crystal in our DFT code (12 atoms): 7 s on 16 vCPUs (AMD EPYC).", "HSE06 band edges of a bulk crystal in our DFT code (12 atoms): 11 s on 16 vCPUs (AMD EPYC).", "r²SCAN+rVV10 relaxation of a slab in our DFT code, 3 runs (36 to 72 atoms): 58 to 252 s each on 16 vCPUs (Intel Xeon).", "r²SCAN+rVV10 single point of a slab in our DFT code, 3 runs (36 to 72 atoms): 30 to 168 s each on 16 vCPUs (Intel Xeon)."]}